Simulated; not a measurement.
{"material": "P-1 Te₃SeO₈(001) on P-4m2 AlInP₂(100) [zincblende (110)]", "family": "junctions of semiconductors and insulators", "design": {"substrate": "AlInP2", "film": "Te3SeO8", "fit": 1}, "method": "One abrupt interface between two stoichiometric slabs in vacuum, at 0 K, with the film strained to the substrate. Indices are on the axes of each space group's standard setting. Each crystal was relaxed beforehand in r²SCAN+rVV10 in VASP. The learned potential PET-MAD ranked its faces and endings, and with D3 chose the arrangement, and but for magnetic metals and some other magnets set the film's thinning and inner displacements and each slab's far face, which DFT holds as they are. r²SCAN+rVV10 in our DFT code (PAW, 480 eV, dipole correction) relaxed up to 6 Å on each side of the interface, and the same atoms of each slab alone, for up to three pairs of endings. The values are those of the pair with the highest work of separation less the cost of its two cuts, which is the potential's less what the bare slabs gain in DFT. Band edges are those of the unstrained bulk crystals in HSE06, plus any spin–orbit shift from r²SCAN in VASP, lined up by the atoms' potentials in each slab's middle, and followed to the interface along any field there.", "check_against_measurements": {"summary": "The valence offsets were compared with published measurements on 103 pairs, whatever face was measured, and the conduction offsets on 40, many of them derived from measured gaps. They were 0.91 and 0.93 eV off (root mean square). Half of the valence offsets were within 0.38 eV, but 19 missed by over 1 eV, and the worst by 3.9 eV. Sorted afterwards, those with a face that is said to be made neutral by a partly filled plane, or with a warning of a field, did no better than predicting no change, and those with a gap of over 6 eV were about 1.2 eV off. The work and the dipole are unchecked. About a fifth of the library was added after this comparison: most of its magnets, ordered alloys and semimetals, every crystal of over 24 atoms, and those with Pr, Nd or a noble gas.", "properties": {"valence offset": {"bar": "missed, with a mean error in a change of 0.92 eV, against a bar of 0.35 and 1.76 for predicting no change", "least_change_taken_as_resolved": "0.95 eV"}, "conduction offset": {"bar": "missed, with a mean error in a change of 0.70 eV, against a bar of 0.35 and 1.42 for predicting no change", "least_change_taken_as_resolved": "0.95 eV"}}}, "warnings": ["Under this face, AlInP₂'s ordered cell has planes with unlike shares of In and Al, where a random alloy's are alike. So its bare levels and the values belong to this ordering and ending, and needn't be the alloy's.", "AlInP₂ is a small ordered cell, which stands for a crystal whose mixed atoms are usually disordered. Its gap and band edges may differ from a random one's by a few tenths of an eV.", "Nothing tests how far the two crystals would react in time, or whether this interface could be grown. Other faces, endings or oxygen contents can give very different values."], "caution": "Some of these results are doubtful; see the notes after them.", "substrate": {"formula": "AlInP2", "space_group": "P-4m2", "lattice_lengths_A": [4.0, 4.0, 5.688], "face": "(100)", "cells_in_the_ending": 1, "outer_planes_before_relaxing": "AlP, InP at 2.0 Å", "on_the_relaxed_bare_face": "each element's outermost atom lies at a depth of 0.0 Å for P, 0.7 Å for Al and 2.1 Å for In", "hse06_gap_eV": 2.19, "r2scan_rvv10_gap_without_spin_orbit_coupling_eV": 1.84, "spin_orbit_coupling_included": true, "bare_ionisation_energy_eV": 5.94, "bare_electron_affinity_eV": 3.76}, "film": {"formula": "Te3SeO8", "space_group": "P-1", "lattice_lengths_A": [4.82, 6.884, 11.48], "face": "(001)", "cells_in_the_ending": 1, "outer_planes_before_relaxing": "SeO, O at 0.8 Å, TeO₂ at 1.5 Å, TeO₂ at 2.8 Å", "on_the_relaxed_bare_face": "each element's outermost atom lies at a depth of 0.0 Å for O, 0.2 Å for Se and 1.4 Å for Te", "note": "The lattice lengths are the unstrained crystal's, and the bare levels the strained film's.", "hse06_gap_eV": 3.92, "r2scan_rvv10_gap_without_spin_orbit_coupling_eV": 3.23, "spin_orbit_coupling_included": true, "bare_ionisation_energy_eV": 6.78, "bare_electron_affinity_eV": 2.86}, "fit": "3 cells of Te₃SeO₈(001) on 4 of AlInP₂(100), with [1-10] along [011], in 91.0 Å² and 224 atoms; the film is strained by +1.3% and −3.8% in the plane and +1.8% along its normal", "values": {"valence_offset_eV": -1.98, "conduction_offset_eV": -0.25, "work_of_separation_J_per_m2": 0.76, "shortest_distance_across_A": 1.8, "interface_dipole_eV": -1.15, "alignment": "staggered (type II), with the lower conduction edge in Te₃SeO₈ and the higher valence edge in AlInP₂"}, "standard_errors": {}, "definitions": {"valence_offset_eV": "The film's valence edge less the substrate's.", "conduction_offset_eV": "The film's conduction edge less the substrate's.", "work_of_separation_J_per_m2": "The energy to part the interface into two relaxed slabs, with the film still strained.", "shortest_distance_across_A": "The shortest distance between an atom of the substrate and one of the film.", "interface_dipole_eV": "How far joining raises the film's levels against the substrate's, from where a common vacuum level puts them."}, "search": ["the learned potential PET-MAD, with D3's dispersion, relaxed 32 placings of 2 pairs of endings, and has a work of separation of 0.64 J/m² for this one", "AlInP₂ ends, before relaxing and in one cell of its face, in AlP, InP at 2.0 Å", "Te₃SeO₈ ends, before relaxing and in one cell of its face, in SeO, O at 0.8 Å, TeO₂ at 1.5 Å, TeO₂ at 2.8 Å", "AlInP₂'s indices are on its ordered cell's axes, and its (100) is the (110) face of its parent zincblende"], "other_endings": ["in the same DFT with AlInP₂ ending in InP, AlP at 2.0 Å, which ranks 0.55 J/m² behind: valence offset −2.12 eV, conduction offset −0.39 eV, dipole −1.12 eV and work of separation 0.21 J/m², with a bare ionisation energy of 5.78 eV for AlInP₂ and O–In nearest across (its joined cell's furthest atom, of O, moved 1.43 Å; less sure, for a rearranged joined cell and a slab that may have changed form)"], "bonding": "shortest distance across 1.80 Å (O–Al, the film's atom first); contacts within 1.17 times their covalent radii and 0.7 Å of both atoms' shortest: O–Al 3.3 per nm² at 1.80–1.83 Å, Se–P 1.1 per nm² at 2.34 Å", "structure": {"cell_A": [[4.0, 5.688, 0.0], [-11.999, 5.688, 0.0], [0.0, 0.0, 56.0]], "symbols": "In P Al P In P Al P In P Al P In P Al P In P Al P In P Al P In P Al P In P Al P In P Al P In P Al P In P Al P In P Al P In P Al P In P Al P In P Al P In P Al P In P Al P In P Al P In P Al P In P Al P O Se O Te O O Te O O Te O O O O Te O O Te O O Te O Se O O Se O Te O O Te O O Te O O O O Te O O Te O O Te O Se O O Se O Te O O Te O O Te O O O O Te O O Te O O Te O Se O O Se O Te O O Te O O Te O O O O Te O O Te O O Te O Se O O Se O Te O O Te O O Te O O O O Te O O Te O O Te O Se O O Se O Te O O Te O O Te O O O O Te O O Te O O Te O Se O", "substrate_atoms": 80, "positions_from_the_learned_potential_A": [[-8.01, 5.27, 7.86], [-6.0, 9.63, 7.28], [-6.0, 8.51, 9.37], [-8.0, 7.22, 9.42], [-8.0, 5.67, 11.46], [-6.0, 9.79, 11.41], [-6.0, 8.53, 13.42], [-8.0, 7.24, 13.42], [-8.0, 5.69, 15.42], [-6.0, 9.83, 15.42], [-6.0, 8.53, 17.42], [-8.0, 7.24, 17.42], [-8.0, 5.69, 19.42], [-6.0, 9.83, 19.42], [-6.0, 8.49, 21.38], [-8.0, 7.21, 21.43], [-8.03, 5.75, 23.53], [-6.0, 9.83, 23.28], [-5.92, 8.54, 25.25], [-8.07, 7.37, 25.52], [-4.01, 5.27, 7.86], [-6.0, 3.94, 7.28], [-2.0, 8.51, 9.37], [-4.0, 7.22, 9.42], [-4.0, 5.67, 11.46], [-6.0, 4.11, 11.41], [-2.0, 8.53, 13.42], [-4.0, 7.24, 13.42], [-4.0, 5.69, 15.42], [-6.0, 4.14, 15.42], [-2.0, 8.53, 17.42], [-4.0, 7.24, 17.42], [-4.0, 5.69, 19.42], [-6.0, 4.14, 19.42], [-2.05, 8.52, 21.44], [-4.02, 7.18, 21.45], [-4.09, 5.67, 23.56], [-6.06, 4.09, 23.45], [-2.02, 8.22, 25.26], [-4.1, 7.1, 25.61], [-8.01, 10.95, 7.86], [1.99, 3.94, 7.28], [-10.0, 8.51, 9.37], [-0.0, 1.53, 9.42], [-8.0, 11.36, 11.46], [2.0, 4.11, 11.41], [2.0, 2.84, 13.42], [0.0, 1.55, 13.42], [0.0, 0.0, 15.42], [2.0, 4.14, 15.42], [2.0, 2.84, 17.42], [0.0, 1.55, 17.42], [0.0, 0.0, 19.42], [2.0, 4.14, 19.42], [-10.0, 8.5, 21.43], [-0.03, 1.54, 21.42], [-11.98, 5.7, 23.5], [1.98, 4.15, 23.38], [1.86, 2.86, 25.37], [-0.02, 1.42, 25.59], [-0.01, 5.27, 7.86], [-2.0, 3.94, 7.28], [-2.0, 2.82, 9.37], [-0.0, 7.22, 9.42], [0.0, 5.67, 11.46], [-2.0, 4.11, 11.41], [-2.0, 2.84, 13.42], [-0.0, 7.24, 13.42], [0.0, 5.69, 15.42], [-2.0, 4.14, 15.42], [-2.0, 2.84, 17.42], [-0.0, 7.24, 17.42], [0.0, 5.69, 19.42], [-2.0, 4.14, 19.42], [-2.03, 2.82, 21.39], [-0.04, 7.23, 21.43], [-0.03, 5.64, 23.43], [-2.06, 4.14, 23.37], [-2.02, 2.37, 24.91], [0.02, 7.02, 25.54], [-9.05, 5.73, 48.72], [-7.39, 5.41, 48.46], [-6.8, 6.91, 47.86], [-4.06, 7.66, 47.33], [-3.96, 5.76, 47.28], [-7.41, 4.44, 47.07], [-4.57, 4.26, 46.05], [-9.45, 6.02, 45.9], [-5.36, 7.76, 45.76], [-8.44, 4.9, 44.62], [-7.18, 6.36, 44.66], [-4.24, 5.41, 44.38], [-9.59, 5.59, 43.25], [-6.64, 4.66, 42.97], [-5.38, 6.09, 43.01], [-4.43, 8.91, 41.82], [-4.39, 5.0, 41.72], [-9.23, 6.69, 41.58], [-6.51, 6.5, 40.54], [-9.75, 5.19, 40.35], [-3.11, 5.18, 40.3], [-6.9, 3.99, 39.7], [-6.45, 5.55, 39.13], [-4.75, 5.4, 38.88], [-2.35, 4.41, 37.37], [-10.0, 6.13, 37.11], [-6.88, 3.9, 36.54], [-4.01, 4.62, 35.95], [-6.68, 6.5, 35.9], [-3.27, 7.09, 35.69], [-7.23, 5.01, 34.68], [-2.74, 4.82, 34.53], [-5.37, 4.66, 34.44], [-4.41, 7.51, 33.25], [-3.15, 8.94, 33.29], [-6.87, 6.1, 33.01], [-2.88, 4.45, 31.86], [-9.28, 5.37, 31.6], [-8.07, 6.89, 31.77], [-4.33, 6.0, 30.28], [-7.09, 5.94, 30.35], [-2.42, 5.65, 30.2], [-6.03, 3.75, 29.39], [-5.92, 7.92, 28.97], [-5.81, 5.97, 28.92], [-2.19, 6.94, 28.52], [-9.31, 5.64, 27.24], [-7.84, 5.16, 27.85], [-2.38, 7.63, 48.72], [-0.73, 7.3, 48.46], [-4.13, 3.12, 47.86], [-1.39, 3.87, 47.33], [-1.29, 1.97, 47.28], [-0.74, 6.34, 47.07], [2.1, 6.15, 46.05], [-2.78, 7.92, 45.9], [-2.69, 3.97, 45.76], [-1.77, 6.8, 44.62], [-4.51, 2.56, 44.66], [-1.57, 1.62, 44.38], [-2.92, 7.48, 43.25], [0.02, 6.55, 42.97], [-2.71, 2.3, 43.01], [-1.76, 5.12, 41.82], [-1.73, 1.2, 41.72], [-2.56, 8.58, 41.58], [-3.84, 2.7, 40.54], [-3.08, 7.08, 40.35], [-0.45, 1.39, 40.3], [-0.23, 5.88, 39.7], [0.22, 7.45, 39.13], [-2.09, 1.6, 38.88], [0.31, 0.62, 37.37], [-3.33, 8.03, 37.11], [-0.21, 5.8, 36.54], [-1.34, 0.82, 35.95], [-4.01, 2.71, 35.9], [-0.61, 3.3, 35.69], [-0.56, 6.9, 34.68], [-0.07, 1.03, 34.53], [1.3, 6.55, 34.44], [-1.74, 3.72, 33.25], [-0.48, 5.15, 33.29], [-4.2, 2.31, 33.01], [-0.16, 0.63, 31.84], [-2.58, 7.33, 31.48], [-5.3, 3.09, 31.65], [-1.73, 2.1, 30.46], [-0.21, 7.66, 30.4], [0.18, 1.81, 30.16], [0.48, 5.36, 28.84], [-3.05, 4.15, 28.91], [-2.97, 2.26, 28.98], [-0.42, 2.91, 28.47], [-2.85, 8.5, 28.15], [-5.82, 3.38, 26.88], [0.29, 3.83, 48.72], [1.94, 3.51, 48.46], [2.53, 5.01, 47.86], [-10.72, 5.77, 47.33], [-6.62, 9.55, 47.28], [-10.07, 8.23, 47.07], [-7.24, 8.05, 46.05], [-0.12, 4.12, 45.9], [-0.03, 0.18, 45.76], [0.9, 3.01, 44.62], [2.15, 4.46, 44.66], [-6.91, 9.2, 44.38], [-0.25, 3.69, 43.25], [-9.31, 8.45, 42.97], [-8.05, 9.88, 43.01], [0.91, 1.32, 41.82], [-7.06, 8.79, 41.72], [0.1, 4.79, 41.58], [2.83, 4.6, 40.54], [-0.42, 3.29, 40.35], [-5.78, 8.97, 40.3], [-9.56, 7.78, 39.7], [-9.11, 9.34, 39.13], [-7.42, 9.19, 38.88], [-5.02, 8.2, 37.37], [-0.66, 4.24, 37.11], [-9.54, 7.69, 36.54], [-6.67, 8.41, 35.95], [2.65, 4.61, 35.9], [-9.94, 5.19, 35.69], [2.11, 3.11, 34.68], [-5.4, 8.61, 34.53], [-8.03, 8.45, 34.44], [-11.08, 5.61, 33.25], [-9.81, 7.05, 33.29], [2.46, 4.21, 33.01], [-5.54, 8.2, 31.89], [0.1, 3.42, 31.52], [1.38, 4.85, 31.58], [-7.2, 9.47, 30.69], [2.31, 3.69, 30.26], [-5.28, 9.4, 30.25], [-10.22, 4.97, 28.85], [3.28, 5.97, 29.11], [-8.18, 9.86, 29.01], [-5.83, 9.95, 26.39], [0.1, 4.37, 27.56], [1.66, 3.87, 26.95]], "relaxed_positions_A": [[-8.01, 5.27, 7.86], [-6.0, 9.63, 7.28], [-6.0, 8.51, 9.37], [-8.0, 7.22, 9.42], [-8.0, 5.67, 11.46], [-6.0, 9.79, 11.41], [-6.0, 8.53, 13.42], [-8.0, 7.24, 13.42], [-8.0, 5.69, 15.42], [-6.0, 9.83, 15.42], [-6.0, 8.53, 17.42], [-8.0, 7.24, 17.42], [-8.0, 5.69, 19.42], [-6.0, 9.83, 19.42], [-5.97, 8.52, 21.4], [-7.99, 7.25, 21.42], [-7.98, 5.75, 23.46], [-6.0, 9.88, 23.34], [-5.5, 8.75, 25.34], [-7.99, 7.48, 25.45], [-4.01, 5.27, 7.86], [-6.0, 3.94, 7.28], [-2.0, 8.51, 9.37], [-4.0, 7.22, 9.42], [-4.0, 5.67, 11.46], [-6.0, 4.11, 11.41], [-2.0, 8.53, 13.42], [-4.0, 7.24, 13.42], [-4.0, 5.69, 15.42], [-6.0, 4.14, 15.42], [-2.0, 8.53, 17.42], [-4.0, 7.24, 17.42], [-4.0, 5.69, 19.42], [-6.0, 4.14, 19.42], [-2.02, 8.54, 21.44], [-4.0, 7.2, 21.47], [-4.05, 5.68, 23.55], [-6.03, 4.11, 23.47], [-1.94, 8.27, 25.33], [-3.97, 7.04, 25.66], [-8.01, 10.95, 7.86], [1.99, 3.94, 7.28], [-10.0, 8.51, 9.37], [-0.0, 1.53, 9.42], [-8.0, 11.36, 11.46], [2.0, 4.11, 11.41], [2.0, 2.84, 13.42], [0.0, 1.55, 13.42], [0.0, 0.0, 15.42], [2.0, 4.14, 15.42], [2.0, 2.84, 17.42], [0.0, 1.55, 17.42], [0.0, 0.0, 19.42], [2.0, 4.14, 19.42], [-10.01, 8.52, 21.41], [-0.01, 1.53, 21.43], [-12.02, 5.73, 23.5], [2.0, 4.14, 23.38], [1.77, 2.9, 25.38], [-0.03, 1.37, 25.65], [-0.01, 5.27, 7.86], [-2.0, 3.94, 7.28], [-2.0, 2.82, 9.37], [-0.0, 7.22, 9.42], [0.0, 5.67, 11.46], [-2.0, 4.11, 11.41], [-2.0, 2.84, 13.42], [0.0, 7.24, 13.42], [0.0, 5.69, 15.42], [-2.0, 4.14, 15.42], [-2.0, 2.84, 17.42], [0.0, 7.24, 17.42], [0.0, 5.69, 19.42], [-2.0, 4.14, 19.42], [-2.01, 2.84, 21.4], [-0.02, 7.23, 21.44], [0.01, 5.68, 23.46], [-2.02, 4.15, 23.39], [-1.98, 2.39, 24.94], [0.07, 7.02, 25.6], [-9.0, 5.79, 48.77], [-7.35, 5.47, 48.5], [-6.75, 6.97, 47.9], [-4.01, 7.73, 47.37], [-3.91, 5.82, 47.32], [-7.36, 4.5, 47.11], [-4.52, 4.32, 46.09], [-9.4, 6.08, 45.94], [-5.31, 7.83, 45.8], [-8.39, 4.97, 44.67], [-7.14, 6.42, 44.71], [-4.19, 5.47, 44.42], [-9.54, 5.65, 43.29], [-6.6, 4.72, 43.01], [-5.33, 6.16, 43.05], [-4.38, 8.97, 41.86], [-4.35, 5.06, 41.76], [-9.19, 6.75, 41.63], [-6.46, 6.56, 40.59], [-9.71, 5.25, 40.39], [-3.07, 5.24, 40.35], [-6.85, 4.05, 39.74], [-6.4, 5.61, 39.17], [-4.71, 5.46, 38.92], [-2.31, 4.48, 37.41], [-9.95, 6.2, 37.15], [-6.83, 3.97, 36.59], [-3.96, 4.68, 35.99], [-6.63, 6.57, 35.94], [-3.23, 7.15, 35.73], [-7.18, 5.07, 34.72], [-2.69, 4.89, 34.58], [-5.32, 4.72, 34.48], [-4.37, 7.57, 33.29], [-3.1, 9.01, 33.33], [-6.82, 6.17, 33.05], [-2.82, 4.49, 31.91], [-9.26, 5.4, 31.6], [-7.97, 6.85, 31.73], [-4.24, 6.1, 30.27], [-6.8, 5.83, 30.57], [-2.39, 5.67, 30.24], [-6.13, 3.68, 29.44], [-5.95, 7.91, 28.97], [-5.79, 6.01, 28.94], [-2.14, 6.92, 28.49], [-8.98, 6.01, 26.98], [-7.89, 5.93, 28.3], [-2.34, 7.69, 48.77], [-0.68, 7.37, 48.5], [-4.09, 3.18, 47.9], [-1.34, 3.94, 47.37], [-1.24, 2.03, 47.32], [-0.69, 6.4, 47.11], [2.14, 6.22, 46.09], [-2.74, 7.98, 45.94], [-2.65, 4.03, 45.8], [-1.72, 6.86, 44.67], [-4.47, 2.63, 44.71], [-1.53, 1.68, 44.42], [-2.88, 7.55, 43.29], [0.07, 6.62, 43.01], [-2.67, 2.37, 43.05], [-1.72, 5.18, 41.86], [-1.68, 1.27, 41.76], [-2.52, 8.65, 41.63], [-3.79, 2.77, 40.59], [-3.04, 7.15, 40.39], [-0.4, 1.45, 40.35], [-0.18, 5.95, 39.74], [0.26, 7.51, 39.17], [-2.04, 1.67, 38.92], [0.36, 0.68, 37.41], [-3.28, 8.09, 37.15], [-0.16, 5.86, 36.59], [-1.3, 0.89, 35.99], [-3.97, 2.78, 35.94], [-0.56, 3.36, 35.73], [-0.52, 6.97, 34.72], [-0.02, 1.1, 34.58], [1.34, 6.62, 34.48], [-1.7, 3.78, 33.29], [-0.44, 5.22, 33.33], [-4.16, 2.38, 33.05], [-0.12, 0.66, 31.88], [-2.49, 7.3, 31.61], [-5.27, 3.09, 31.68], [-1.69, 2.15, 30.55], [-0.2, 7.69, 30.42], [0.2, 1.83, 30.21], [0.51, 5.36, 28.86], [-3.04, 4.15, 28.98], [-2.9, 2.28, 29.05], [-0.4, 2.93, 28.5], [-2.84, 8.46, 28.16], [-5.85, 3.43, 26.93], [0.33, 3.9, 48.77], [1.98, 3.58, 48.5], [2.58, 5.08, 47.9], [-10.68, 5.83, 47.37], [-6.58, 9.62, 47.32], [-10.03, 8.3, 47.11], [-7.19, 8.11, 46.09], [-0.07, 4.19, 45.94], [0.02, 0.24, 45.8], [0.94, 3.07, 44.67], [2.2, 4.52, 44.71], [-6.86, 9.27, 44.42], [-0.21, 3.76, 43.29], [-9.26, 8.51, 43.01], [-8.0, 9.95, 43.05], [0.95, 1.39, 41.86], [-7.01, 8.85, 41.76], [0.15, 4.86, 41.63], [2.87, 4.66, 40.59], [-0.37, 3.36, 40.39], [-5.74, 9.03, 40.35], [-9.52, 7.84, 39.74], [-9.07, 9.41, 39.17], [-7.37, 9.25, 38.92], [-4.98, 8.27, 37.41], [-0.62, 4.3, 37.15], [-9.5, 7.76, 36.59], [-6.63, 8.47, 35.99], [2.7, 4.67, 35.94], [-9.89, 5.26, 35.73], [2.15, 3.18, 34.72], [-5.36, 8.68, 34.58], [-7.99, 8.51, 34.48], [-11.03, 5.68, 33.29], [-9.77, 7.11, 33.33], [2.51, 4.27, 33.05], [-5.44, 8.23, 31.91], [0.11, 3.44, 31.64], [1.4, 4.86, 31.63], [-7.21, 9.44, 30.75], [2.33, 3.75, 30.37], [-5.32, 9.45, 30.2], [-10.28, 4.88, 28.85], [3.32, 5.99, 29.19], [-8.15, 9.87, 29.08], [-4.84, 10.08, 26.35], [0.07, 4.4, 27.59], [1.61, 3.88, 26.91]], "largest_force_eV_per_A": 0.103}, "notes_on_the_results": {"warnings": ["The joined cell has rearranged, moving an atom of O in Te₃SeO₈ by 2.7 Å, and another search could end elsewhere.", "In the joined cell, through much of the slab of Te₃SeO₈, some distances between neighbours have changed by about 0.3 Å beyond any strain, so it may no longer have the structure that is named."]}, "run_times": ["structure search with the learned potential PET-MAD and D3 (224 atoms): 835 s on 16 vCPUs (AMD EPYC).", "r²SCAN+rVV10 potentials and edges of a bulk crystal in our DFT code, 2 runs (4 to 24 atoms): 5 to 10 s each on 16 vCPUs (AMD EPYC).", "HSE06 band edges of a bulk crystal in our DFT code, 2 runs (4 to 24 atoms): 7 to 25 s each on 16 vCPUs (AMD EPYC).", "r²SCAN+rVV10 relaxation of a slab in our DFT code, 5 runs (80 to 224 atoms): 66 to 1,364 s each on 16 vCPUs (Intel Xeon).", "r²SCAN+rVV10 single point of a slab in our DFT code, 5 runs (80 to 224 atoms): 77 to 609 s each on 16 vCPUs (Intel Xeon)."]}